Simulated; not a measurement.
{"formula": "Pb2AsAt", "space_group": "R-3m", "property": "plasma frequency and Fermi velocity", "method": {"name": "r²SCAN+rVV10", "program": "The DFT code and BoltzTraP2 26.3.1", "known_error": "In our tests on 28 metals, its plasma frequencies missed the measured ones by 13% in the median and were mostly too high, most of all in the magnets Fe and FeSn, at 1.7 and 2.6 times the measured."}, "notes": ["BoltzTraP2 interpolated the bands from 3818 irreducible k-points. The sums over the Fermi surface are at 300 K, without spin–orbit coupling. The plasma frequency is Drude's, unscreened. All electrons are taken to have one mean free path λ, which isn't calculated. Correlations that make electrons heavier are left out.", "The remaining notes are on the crystal's structure and ground state.", "Nearly all the compounds of At from which the hull is built are copies of like elements' compounds, so a missing competing phase is likelier than usual.", "Spin–orbit coupling, left out unless a result names it, is strong in At. In our r²SCAN tests it raised four astatides' formation energies by 0.2 eV per At atom, lowered KAtF₄'s by as much, and narrowed the astatides' gaps by up to 0.9 eV."], "caution": "Some of these results are doubtful; see the notes after them.", "structure": {"cell": {"a": 4.42, "c": 23.668}, "sites": [["Pb", "6c", 0, 0, 0.2686], ["As", "3a", 0, 0, 0], ["At", "3b", 0, 0, 0.5]], "relaxed_in": "r²SCAN+rVV10", "starting_structure": "a guess, made by putting other elements into another crystal's structure, with its cell estimated from like compounds, by learned potentials and a fit to DFT's volumes"}, "values": {"plasma_frequency_eV": 0.84, "rms_fermi_velocity_1e5_m_per_s": 4.61, "resistivity_times_mean_free_path_1e-16_ohm_m2": 350, "lowest_plasma_frequency_eV": 0.71, "highest_plasma_frequency_eV": 0.9, "resistivity_times_mean_free_path_along_best_axis_1e-16_ohm_m2": 323, "resistivity_times_mean_free_path_along_worst_axis_1e-16_ohm_m2": 420}, "ground_state": {"method": "r²SCAN+rVV10", "program": "dft", "energy_above_hull_meV_per_atom": 0, "magnetic_order": "none"}, "notes_on_the_results": {"notes": ["The plasma frequency is 0.90 eV in the ab plane and 0.71 along c, with a root mean square of 0.84. On their own k-mesh, these sums have 0.043 states per eV and atom at the Fermi level.", "The resistivity times λ is 323 × 10⁻¹⁶ Ω m² in the ab plane and 420 along c, with a harmonic mean of 350.", "In this method it has few carriers, whose number rests on a slight overlap of the bands, so these figures are only rough.", "The remaining notes are on the crystal's structure and ground state.", "Spin–orbit coupling takes the ground state's density of states at the Fermi level from 0.05 to 0.07 per eV per atom."]}, "run_times": {"this_property": ["r²SCAN+rVV10 single point with band energies, 2 runs (4 atoms, 392 k-points): 20 s (bands at 66 k-points) and 29 s (bands at 169 k-points) on 4 vCPUs (Intel Xeon).", "r²SCAN+rVV10 single point with band energies, 7 runs (4 atoms, 392 k-points): from 6 s (bands at 320 k-points) to 76 s (bands at 3,818 k-points) on 16 vCPUs, summing to 2.9 min.", "BoltzTraP2, band interpolation and Boltzmann transport, 4 runs (4 atoms, 2 bands): from 3 s (66 irreducible k-points) to 9 s (1,248 irreducible k-points) on 4 vCPUs (AMD EPYC), summing to 19 s.", "BoltzTraP2, band interpolation and Boltzmann transport (4 atoms, 2 bands, 3,818 irreducible k-points): 54 s on 32 vCPUs (AMD EPYC).", "Together these used 79 vCPU-minutes."]}}